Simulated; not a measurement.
{"formula": "Lu6IrO12", "space_group": "R-3", "property": "orbital make-up of the electronic states", "method": {"name": "r²SCAN, with Löwdin's projections of the states", "program": "our DFT code", "known_error": "In our tests on 61 crystals, our DFT code and VASP agreed within 0.05 eV on a centre and 1 point on a share nine times in ten, but another choice of orbitals often changes a share by 10 to 60% of itself, and typically moves a centre by 0.1 eV, or by 0.3 for an early metal's d and 0.7 for a metal's p."}, "notes": ["Our DFT code projects the states on free atoms' orbitals, made orthogonal by Löwdin's method, and our own script averages over energy, so counts and shares are approximate.", "A shell's centre is the mean energy of the middle 80% of its filled states, over all its element's atoms, and its marks are the means around their 10% and 90% points. Its count includes its share of the bonds, so a formally empty shell has one too.", "What a shell has below the lowest energy that is counted, as in the 2s bands of N, O and F, is left out, so its count can be short.", "Energies are from the valence-band top, and states are counted down to −12 eV. A shell may have gaps between its marks, so its centre is a mean and needn't be a level. Weight in a distant band can pull a mark far out, and the centre too.", "The shares of the highest filled and the lowest empty state are means over any states that are degenerate with them. Those within 0.3 eV can differ, since a flatter band nearby can outweigh that state.", "The rest of the states lies in shells that aren't named, such as most elements' outer s, or in no orbital, as between the atoms. Most metals' empty p shells aren't projected on, so their neighbours' counts and shares take in part of that weight.", "The d shell of Lu is wide enough to take in part of the neighbours' states, so its weight in the filled states can be too high.", "r²SCAN puts Lu's filled 4f levels too high, so their centre is too shallow, and their share of the highest filled states can be too high.", "These states are calculated without spin–orbit coupling, which would split Ir 5d and Lu 4f.", "The remaining notes are on the crystal's structure and ground state.", "With spin–orbit coupling a gap in r²SCAN is usually too narrow, so it needn't be nearer the real one than the gap without.", "The magnetic orders were compared without spin–orbit coupling, which is strong on Ir, and can change which is lowest.", "r²SCAN can choose the wrong magnetic order, or give one to a crystal that really has none."], "caution": "The crystal's structure or ground state is in some doubt; see the notes after the results.", "values": {"filled_shells": {"Lu 5d": {"electrons_per_atom": 1.2, "centre_eV": -2.87, "lower_mark_eV": -4.7, "upper_mark_eV": -1.1}, "Lu 4f": {"electrons_per_atom": 14.0, "centre_eV": -1.84, "lower_mark_eV": -2.4, "upper_mark_eV": -1.3}, "Ir 5d": {"electrons_per_atom": 6.0, "centre_eV": -4.87, "lower_mark_eV": -6.4, "upper_mark_eV": -0.5}, "O 2p": {"electrons_per_atom": 4.9, "centre_eV": -2.43, "lower_mark_eV": -4.9, "upper_mark_eV": -0.6}}, "shares_within_0.3_eV_of_the_valence_band_top_percent": {"O 2p": 68, "Lu 4f": 16, "Ir 5d": 11, "Lu 5d": 3, "the rest": 2}, "shares_within_0.3_eV_of_the_conduction_band_bottom_percent": {"Ir 5d": 50, "O 2p": 42, "Lu 5d": 4, "Lu 4f": 1, "the rest": 3}, "shares_of_the_highest_filled_state_percent": {"O 2p": 68, "Ir 5d": 17, "Lu 4f": 11, "Lu 5d": 1, "the rest": 2}, "shares_of_the_lowest_empty_state_percent": {"Ir 5d": 51, "O 2p": 40, "Lu 5d": 3, "Lu 4f": 1, "the rest": 4}}, "structure": {"cell": {"a": 9.591, "c": 9.106}, "sites": [["Lu", "18f", 0.0408, 0.2541, 0.6432], ["Ir", "3a", 0, 0, 0], ["O", "18f", 0.0311, 0.2216, 0.3989], ["O", "18f", 0.0381, 0.1879, 0.8872]], "relaxed_in": "r²SCAN", "starting_structure": "a guess, made by putting other elements into another crystal's structure, and relaxing or resizing it with learned potentials"}, "ground_state": {"method": "r²SCAN", "program": "our DFT code", "energy_above_hull_meV_per_atom": 0, "magnetic_order": "antiferromagnetic"}, "notes_on_the_results": {"notes": ["The remaining notes are on the crystal's structure and ground state.", "The ground state's band edges weren't searched for again with spin–orbit coupling, so its gap with that may be too wide.", "Without a U, the gap in r²SCAN of a compound with moments on an open d shell can be several times too narrow."]}, "run_times": {"this_property": ["Our DFT code, r²SCAN single point with density of states (38 atoms, 75 k-points, 405-point k-mesh for the density of states, spin-polarised): 8.1 min on 16 vCPUs (AMD EPYC)."]}}